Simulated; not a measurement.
{"material": "Cmcm LaRh(010) on Pnnm InS(100)", "family": "metals on semiconductors and insulators", "design": {"substrate": "InS", "film": "LaRh", "fit": 1}, "method": "One abrupt interface between two stoichiometric slabs in vacuum, at 0 K, with the film strained to the substrate. Indices are on the axes of each space group's standard setting. Each crystal was relaxed beforehand in r²SCAN+rVV10 in VASP. The learned potential PET-MAD ranked its faces and endings, and with D3 chose the arrangement, and but for magnetic metals and some other magnets set the film's thinning and inner displacements and each slab's far face, which DFT holds as they are. r²SCAN+rVV10 in our DFT code (PAW, 480 eV, dipole correction) relaxed up to 6 Å on each side of the interface, and the same atoms of each slab alone, for up to three pairs of endings. The values are those of the pair with the highest work of separation less the cost of its two cuts, which is the potential's less what the bare slabs gain in DFT. Band edges are those of the unstrained bulk crystals in HSE06, plus any spin–orbit shift from r²SCAN in VASP, lined up by the atoms' potentials in each slab's middle, and followed to the interface along any field there.", "check_against_measurements": {"summary": "The barriers were compared with published measurements on 249 pairs, whatever face was measured and with a pair's two barriers related by its measured gap, and were 0.45 eV off for electrons and 0.53 for holes (root mean square), with the largest misses on wide gaps. Their differences between two substrates under one metal beat predicting none, though for electrons only narrowly without the gaps of over 5 eV, but those between two metals on one substrate didn't: they were 0.44 eV off against 0.38, though 70% of those measured at 0.2 eV or more had the right sign. The works were compared with those of 62 pairs, mostly from liquid drops on ceramics or glass and then raised by 28% (the median by which the solid metals' calculated surface energies exceed their liquids' measured surface tensions), and were 0.76 J/m² too high on average, most of all on nitrides, SiC and diamond, and their differences were worse than predicting none (1.04 against 0.54 J/m²). The dipole is unchecked. Where two metals' barriers were calculated to differ by 0.65 eV or more, the measured difference was typically a third of that, so a ranking of metals is the calculation's, and may not hold in real contacts. The 25 electron barriers that were calculated at 0.6 eV or less, with 1.5 eV or more for holes, were 0.5 eV too low on average. About a fifth of the library was added after this comparison: most of its magnets, ordered alloys and semimetals, every crystal of over 24 atoms, and those with Pr, Nd or a noble gas. Eleven electron barriers with those metals, seven of them Cr's, were then 0.77 eV off, or 0.43 without Cr on BN, which was 2.2 eV too low. Three more were stopped unfinished.", "properties": {"electron barrier": {"bar": "missed, with an error in a change of substrate of 0.63 eV, against a bar of 0.40 and 1.31 for predicting no change", "least_change_taken_as_resolved": "0.65 eV"}, "hole barrier": {"bar": "missed, with an error in a change of substrate of 0.80 eV, against a bar of 0.40 and 1.71 for predicting no change", "least_change_taken_as_resolved": "0.8 eV"}}, "failed": {"a barrier's change between two metals on one substrate": "an error of 0.44 eV, against a bar of 0.40 and 0.38 for predicting no change", "work of separation": "an error in a change of 1.04 J/m², against a bar of 0.45 and 0.54 for predicting no change"}}, "known_limit": "Against measurements of liquid metals on crystals with a gap, this method's works of separation did worse than predicting no change. They are those of ideal, clean faces, and can be many times the measured ones, above all on diamond, SiC and nitrides.", "warnings": ["Nothing tests how far the two crystals would react in time, or whether this interface could be grown. Other faces, endings or oxygen contents can give very different values."], "caution": "Some of these results are doubtful; see the notes after them.", "substrate": {"formula": "InS", "space_group": "Pnnm", "lattice_lengths_A": [4.488, 10.7, 3.954], "face": "(100)", "cells_in_the_ending": 1, "outer_planes_before_relaxing": "S, In at 1.6 Å, S at 2.2 Å, In at 2.7 Å (the cut goes through a plane of S₂, and leaves it partly filled, with S)", "on_the_relaxed_bare_face": "each element's outermost atom lies at a depth of 0.0 Å for S and 1.3 Å for In", "hse06_gap_eV": 1.89, "r2scan_rvv10_gap_without_spin_orbit_coupling_eV": 1.48, "spin_orbit_coupling_included": true, "bare_ionisation_energy_eV": 7.29, "bare_electron_affinity_eV": 5.41}, "film": {"formula": "LaRh", "space_group": "Cmcm", "lattice_lengths_A": [3.966, 11.513, 4.098], "face": "(010)", "cells_in_the_ending": 1, "outer_planes_before_relaxing": "La, Rh at 0.6 Å, Rh at 2.6 Å", "on_the_relaxed_bare_face": "each element's outermost atom lies at a depth of 0.0 Å for La and 0.6 Å for Rh", "note": "The lattice lengths are the unstrained crystal's, and the bare levels the strained film's.", "bare_work_function_eV": 2.88}, "fit": "5 cells of LaRh(010) on 2 of InS(100), with [100] along [001], in 84.6 Å² and 120 atoms; the film is strained by +4.4% and −0.3% in the plane and −3.6% along its normal", "values": {"electron_barrier_eV": 0.04, "hole_barrier_eV": 1.85, "work_of_separation_J_per_m2": 1.95, "shortest_distance_across_A": 2.37, "interface_dipole_eV": -2.57}, "standard_errors": {"electron_barrier_eV": 0.2, "hole_barrier_eV": 0.2, "interface_dipole_eV": 0.2}, "definitions": {"electron_barrier_eV": "The substrate's conduction edge less the Fermi level.", "hole_barrier_eV": "The Fermi level less the substrate's valence edge.", "work_of_separation_J_per_m2": "The energy to part the interface into two relaxed slabs, with the film still strained.", "shortest_distance_across_A": "The shortest distance between an atom of the substrate and one of the film.", "interface_dipole_eV": "How far joining raises the film's levels against the substrate's, from where a common vacuum level puts them.", "standard_errors": "Rough allowances for tied endings, a field in a slab, charge in r²SCAN's bands or a semimetal's gap on the k-mesh. They aren't statistical, and leave out the method's own error."}, "search": ["the learned potential PET-MAD, with D3's dispersion, relaxed 32 placings, and has a work of separation of 2.09 J/m² for this one", "InS ends, before relaxing and in one cell of its face, in S, In at 1.6 Å, S at 2.2 Å, In at 2.7 Å (the cut goes through a plane of S₂, and leaves it partly filled, with S)", "LaRh ends, before relaxing and in one cell of its face, in La, Rh at 0.6 Å, Rh at 2.6 Å"], "other_endings": [], "bonding": "shortest distance across 2.37 Å (Rh–S, the film's atom first); contacts within 1.17 times their covalent radii and 0.7 Å of both atoms' shortest: Rh–S 3.5 per nm² at 2.37–2.40 Å, Rh–In 2.4 per nm² at 2.56–2.65 Å, La–S 14.2 per nm² at 2.92–3.38 Å, La–In 1.2 per nm² at 3.56 Å", "structure": {"cell_A": [[3.954, 0.0, 0.0], [0.0, 21.4, 0.0], [0.0, 0.0, 48.0]], "symbols": "S In S In In S S In In S S In In S S In In S S In In S S In In S S In In S S In In S S In In S In S S In S In In S S In In S S In In S S In In S S In In S S In In S S In In S S In In S S In In S In S La Rh Rh La La Rh Rh La La Rh Rh La La Rh Rh La La Rh Rh La La Rh Rh La La Rh Rh La La Rh Rh La La Rh Rh La La Rh Rh La", "substrate_atoms": 80, "positions_from_the_learned_potential_A": [[0.0, 6.6, 7.04], [1.98, 6.92, 8.38], [1.98, 9.19, 9.53], [1.97, 4.71, 10.24], [0.0, 9.35, 11.09], [3.95, 3.4, 11.25], [0.01, 6.92, 11.9], [3.95, 1.15, 12.38], [1.98, 6.64, 13.52], [1.98, 1.64, 13.95], [1.98, 9.06, 14.11], [1.98, 4.07, 14.59], [0.0, 9.42, 15.71], [0.0, 3.71, 16.19], [0.0, 6.99, 16.36], [0.0, 1.28, 16.83], [1.98, 6.62, 17.96], [1.98, 1.64, 18.43], [1.98, 9.06, 18.6], [1.98, 4.07, 19.08], [0.0, 9.42, 20.2], [0.0, 3.71, 20.68], [0.0, 6.99, 20.85], [0.0, 1.28, 21.32], [1.98, 6.62, 22.44], [1.98, 1.64, 22.92], [1.98, 9.06, 23.09], [1.98, 4.07, 23.57], [0.0, 9.42, 24.69], [3.94, 3.77, 25.2], [3.72, 7.14, 25.8], [3.88, 1.34, 25.84], [1.72, 6.19, 27.1], [1.88, 1.42, 27.6], [1.38, 7.29, 29.39], [1.79, 3.77, 28.59], [3.32, 8.6, 30.41], [3.72, 3.77, 30.44], [3.67, 20.48, 28.54], [3.54, 21.19, 31.21], [0.0, 17.3, 7.04], [1.98, 17.62, 8.38], [1.98, 19.89, 9.53], [1.97, 15.41, 10.24], [0.0, 20.05, 11.09], [3.95, 14.1, 11.25], [0.01, 17.62, 11.9], [3.95, 11.85, 12.38], [1.98, 17.34, 13.52], [1.98, 12.34, 13.95], [1.98, 19.76, 14.11], [1.98, 14.77, 14.59], [0.0, 20.12, 15.71], [0.0, 14.41, 16.19], [0.0, 17.69, 16.36], [0.0, 11.98, 16.83], [1.98, 17.32, 17.96], [1.98, 12.34, 18.43], [1.98, 19.76, 18.6], [1.98, 14.77, 19.08], [0.0, 20.12, 20.2], [0.0, 14.41, 20.68], [0.0, 17.69, 20.85], [0.0, 11.98, 21.32], [1.98, 17.32, 22.44], [1.98, 12.34, 22.92], [1.98, 19.76, 23.09], [1.98, 14.77, 23.57], [0.0, 20.12, 24.69], [0.03, 14.45, 25.19], [3.94, 17.79, 25.54], [0.22, 12.0, 25.59], [1.94, 17.1, 26.92], [2.21, 12.09, 27.31], [1.69, 18.31, 29.18], [2.26, 14.55, 27.82], [3.61, 16.93, 30.38], [0.29, 14.53, 29.47], [0.16, 11.35, 29.44], [3.05, 12.36, 31.73], [3.37, 12.52, 40.96], [1.39, 10.38, 40.39], [1.39, 12.52, 38.48], [3.37, 10.38, 37.97], [1.35, 12.51, 35.77], [3.29, 10.11, 35.15], [3.31, 12.69, 34.01], [1.23, 10.33, 32.75], [3.37, 8.24, 40.96], [1.39, 6.1, 40.39], [1.39, 8.24, 38.48], [3.37, 6.1, 37.97], [1.36, 8.06, 35.54], [3.37, 5.97, 34.86], [3.3, 8.07, 33.03], [1.39, 6.05, 32.2], [3.37, 3.96, 40.96], [1.39, 1.82, 40.39], [1.39, 3.96, 38.48], [3.37, 1.82, 37.97], [1.41, 3.93, 35.42], [3.41, 2.04, 34.87], [3.42, 3.96, 32.83], [1.55, 1.85, 32.11], [3.37, 21.08, 40.96], [1.39, 18.94, 40.39], [1.39, 21.08, 38.48], [3.37, 18.94, 37.97], [1.45, 21.18, 35.56], [3.42, 18.76, 35.04], [3.49, 21.01, 33.6], [1.56, 19.06, 32.37], [3.37, 16.8, 40.96], [1.39, 14.66, 40.39], [1.39, 16.8, 38.48], [3.37, 14.66, 37.97], [1.39, 16.89, 35.55], [3.32, 15.1, 35.05], [3.39, 16.88, 32.94], [1.25, 14.63, 32.47]], "relaxed_positions_A": [[0.0, 6.6, 7.04], [1.98, 6.92, 8.38], [1.98, 9.19, 9.53], [1.97, 4.71, 10.24], [0.0, 9.35, 11.09], [3.95, 3.4, 11.25], [0.01, 6.92, 11.9], [3.95, 1.15, 12.38], [1.98, 6.64, 13.52], [1.98, 1.64, 13.95], [1.98, 9.06, 14.11], [1.98, 4.07, 14.59], [0.0, 9.42, 15.71], [0.0, 3.71, 16.19], [0.0, 6.99, 16.36], [0.0, 1.28, 16.83], [1.98, 6.62, 17.96], [1.98, 1.64, 18.43], [1.98, 9.06, 18.6], [1.98, 4.07, 19.08], [0.0, 9.42, 20.2], [0.0, 3.71, 20.68], [0.0, 6.99, 20.85], [0.0, 1.28, 21.32], [1.98, 6.62, 22.44], [1.98, 1.64, 22.92], [1.98, 9.06, 23.09], [1.98, 4.07, 23.57], [0.0, 9.42, 24.69], [3.96, 3.7, 25.13], [3.94, 7.26, 25.84], [3.98, 1.28, 25.9], [1.95, 6.03, 27.09], [2.0, 1.54, 27.49], [0.98, 6.92, 29.6], [-0.08, 3.97, 28.55], [2.94, 8.26, 30.57], [3.17, 3.82, 31.39], [3.45, 20.6, 28.57], [3.34, 21.18, 31.24], [0.0, 17.3, 7.04], [1.98, 17.62, 8.38], [1.98, 19.89, 9.53], [1.97, 15.41, 10.24], [0.0, 20.05, 11.09], [3.95, 14.1, 11.25], [0.01, 17.62, 11.9], [3.95, 11.85, 12.38], [1.98, 17.34, 13.52], [1.98, 12.34, 13.95], [1.98, 19.76, 14.11], [1.98, 14.77, 14.59], [0.0, 20.12, 15.71], [0.0, 14.41, 16.19], [0.0, 17.69, 16.36], [0.0, 11.98, 16.83], [1.98, 17.32, 17.96], [1.98, 12.34, 18.43], [1.98, 19.76, 18.6], [1.98, 14.77, 19.08], [0.0, 20.12, 20.2], [0.0, 14.41, 20.68], [0.0, 17.69, 20.85], [0.0, 11.98, 21.32], [1.98, 17.32, 22.44], [1.98, 12.34, 22.92], [1.98, 19.76, 23.09], [1.98, 14.77, 23.57], [0.0, 20.12, 24.69], [0.02, 14.41, 25.17], [3.88, 17.78, 25.57], [0.12, 11.96, 25.72], [1.88, 17.12, 27.0], [2.12, 12.14, 27.43], [1.62, 18.29, 29.25], [2.13, 14.58, 27.93], [3.53, 17.01, 30.52], [0.16, 14.65, 29.56], [-0.08, 10.83, 29.51], [3.06, 12.25, 31.68], [3.24, 12.53, 41.29], [1.26, 10.39, 40.72], [1.26, 12.53, 38.81], [3.24, 10.4, 38.3], [1.28, 12.49, 35.89], [3.23, 10.3, 35.25], [3.23, 12.88, 33.97], [1.18, 10.32, 32.81], [3.24, 8.25, 41.29], [1.26, 6.11, 40.72], [1.26, 8.25, 38.81], [3.24, 6.12, 38.3], [1.24, 8.15, 35.81], [3.21, 6.25, 35.14], [3.11, 8.17, 33.21], [1.15, 5.94, 32.43], [3.24, 3.97, 41.29], [1.26, 1.83, 40.72], [1.26, 3.97, 38.81], [3.24, 1.84, 38.3], [1.26, 3.93, 35.86], [3.26, 1.82, 35.32], [3.21, 3.99, 33.76], [1.28, 1.8, 32.33], [3.24, 21.09, 41.29], [1.26, 18.95, 40.72], [1.26, 21.09, 38.81], [3.24, 18.96, 38.3], [1.31, 21.1, 35.87], [3.31, 18.88, 35.12], [3.31, 21.18, 33.63], [1.45, 19.13, 32.52], [3.24, 16.81, 41.29], [1.26, 14.67, 40.72], [1.26, 16.81, 38.81], [3.24, 14.68, 38.3], [1.32, 16.89, 35.75], [3.28, 15.13, 35.14], [3.33, 16.9, 33.07], [1.22, 14.58, 32.5]], "largest_force_eV_per_A": 0.054}, "notes_on_the_results": {"warnings": ["InS's bare levels, and so the dipole, are those of its partly filled plane, and may be far from a real surface's. So may the line-up, where the crystals hardly bond.", "The Fermi level has reached r²SCAN's own conduction band, whose carriers hold it back, so the barriers are less sure. The edges are read just behind the relaxed atoms.", "The joined cell has rearranged, moving an atom of In in InS by 3.4 Å, and another search could end elsewhere.", "The crystals have begun to react or mix, and the values include that. These atoms have lost at least half of their shortest bonds to their own crystal, and are bonded to the other: 3 S of InS (from In to Rh)."]}, "run_times": ["structure search with the learned potential PET-MAD and D3 (120 atoms): 322 s on 16 vCPUs (AMD EPYC).", "r²SCAN+rVV10 potentials and edges of a bulk crystal in our DFT code (8 atoms): 10 s on 16 vCPUs (Intel Xeon).", "HSE06 band edges of a bulk crystal in our DFT code (8 atoms): 8 s on 16 vCPUs (AMD EPYC).", "r²SCAN+rVV10 relaxation of a slab in our DFT code, 2 runs (80 to 120 atoms): 114 to 1,490 s each on 16 vCPUs (AMD EPYC).", "r²SCAN+rVV10 single point of a slab in our DFT code, 2 runs (80 to 120 atoms): 144 to 427 s each on 16 vCPUs (AMD EPYC).", "r²SCAN+rVV10 relaxation of a slab in our DFT code (40 atoms): 305 s on 16 vCPUs (AMD EPYC).", "r²SCAN+rVV10 single point of a slab in our DFT code (40 atoms): 168 s on 16 vCPUs (AMD EPYC)."]}